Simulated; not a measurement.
{"material": "amorphous Mg₄₆Si₂₉Al₁₄Ta₁₁ oxide", "family": "silicate, aluminate and oxynitride glasses", "design": {"Al": 14, "Mg": 46, "Sr": 0, "La": 0, "Y": 0, "Sc": 0, "Ta": 11, "Ti": 0, "nitrogen": 0}, "nominal_atomic_percent": {"Mg": 18.22, "Si": 11.48, "Al": 5.54, "Ta": 4.36, "O": 60.4}, "method": "One small cell of this glass, which a learned potential quenched from the melt. r²SCAN in the DFT code relaxed the atoms without spin, in a cell whose volume the potential had set, and HSE06 was run on the result. A gap lies between a cell's highest filled and lowest empty levels at Γ, so tail and defect states count. The formation energy is from the elements' crystals and O₂ and N₂ molecules, with no correction. The quench is many orders of magnitude faster than any real melt's, and the glass has no hydrogen or pores, so a deposited film may be denser or lighter. This composition may crystallise or unmix when it is really melted.", "check_against_measurements": "None of these values has been checked against measurements.", "atoms_in_the_cell": {"Al": 4, "Mg": 15, "O": 49, "Si": 9, "Ta": 4}, "shows_crystalline_order": false, "formation_energy_ev_per_atom": -2.955, "r2scan_gap_ev": 4.373, "hse06_gap_ev": 5.441, "relaxation": {"converged": true, "steps": 7, "energy_change_ev": -0.132, "largest_force_left_ev_per_angstrom": 0.034}, "structure_from_the_learned_potential": {"cubic_cell_side_angstrom": 10.041, "positions_angstrom": {"Al": [[8.634, 5.387, 1.606], [3.671, 4.975, 3.832], [5.879, 4.688, 9.84], [0.008, 1.394, 5.155]], "Mg": [[7.889, 0.607, 2.873], [2.547, 1.084, 3.385], [5.185, 7.882, 5.269], [9.684, 6.966, 6.124], [5.408, 1.068, 5.261], [6.15, 5.342, 3.062], [0.46, 8.779, 2.037], [0.047, 4.226, 5.756], [9.287, 7.604, 9.657], [0.966, 9.052, 7.86], [2.872, 3.95, 1.35], [4.448, 8.068, 2.742], [5.989, 2.774, 2.012], [5.447, 4.779, 6.334], [7.176, 2.256, 8.069]], "O": [[6.988, 4.311, 8.435], [9.623, 1.559, 3.377], [1.038, 8.596, 9.847], [3.654, 1.737, 4.925], [3.568, 4.297, 5.489], [6.249, 8.575, 3.499], [6.3, 2.56, 6.326], [7.965, 8.751, 0.495], [4.709, 6.39, 3.911], [1.763, 3.684, 9.704], [9.318, 5.3, 7.211], [0.811, 0.951, 7.854], [7.982, 7.689, 5.287], [5.155, 6.186, 9.457], [1.374, 7.822, 3.608], [6.719, 1.962, 3.847], [2.885, 1.221, 9.6], [3.21, 7.441, 1.337], [4.52, 3.97, 2.657], [6.272, 8.397, 8.453], [6.725, 4.51, 4.773], [9.203, 3.126, 8.677], [3.537, 2.673, 7.479], [0.057, 6.537, 1.909], [8.824, 8.95, 3.083], [4.912, 9.372, 0.804], [2.21, 5.314, 2.943], [3.562, 8.841, 4.531], [6.848, 4.531, 1.291], [7.718, 6.466, 2.812], [1.405, 8.066, 6.217], [1.33, 0.194, 4.719], [8.819, 5.657, 9.82], [2.236, 9.858, 1.905], [0.219, 5.752, 4.615], [9.424, 3.904, 2.135], [4.565, 3.419, 9.931], [1.797, 2.662, 2.476], [6.059, 9.511, 6.058], [5.086, 6.666, 6.856], [3.617, 8.232, 8.604], [9.157, 8.118, 7.728], [5.479, 1.325, 8.814], [8.8, 2.847, 5.44], [0.029, 1.62, 0.834], [7.754, 0.425, 8.381], [8.848, 0.288, 5.889], [1.342, 2.737, 5.728], [6.92, 1.203, 1.224]], "Si": [[2.977, 2.807, 5.927], [4.997, 7.351, 8.346], [1.968, 8.739, 4.86], [4.087, 2.134, 8.956], [0.935, 6.258, 3.257], [0.199, 2.532, 2.222], [7.734, 7.895, 3.639], [7.236, 2.996, 5.042], [8.639, 4.668, 8.523]], "Ta": [[0.854, 2.154, 9.258], [6.589, 9.847, 9.986], [2.954, 8.936, 0.364], [7.751, 9.23, 6.885]]}}, "structure_relaxed_by_dft": {"cubic_cell_side_angstrom": 10.041, "positions_angstrom": {"Al": [[8.633, 5.396, 1.609], [3.664, 4.967, 3.809], [5.87, 4.694, 9.851], [0.032, 1.396, 5.193]], "Mg": [[7.931, 0.63, 2.846], [2.528, 1.075, 3.37], [5.187, 7.876, 5.288], [9.655, 6.971, 6.133], [5.407, 1.05, 5.282], [6.156, 5.341, 3.057], [0.487, 8.79, 2.056], [0.037, 4.231, 5.766], [9.273, 7.634, 9.642], [0.94, 9.094, 7.847], [2.858, 3.961, 1.298], [4.42, 8.076, 2.769], [6.003, 2.761, 2.022], [5.448, 4.804, 6.27], [7.146, 2.268, 8.081]], "O": [[6.983, 4.299, 8.465], [9.647, 1.578, 3.395], [1.048, 8.603, 9.849], [3.664, 1.734, 4.89], [3.59, 4.289, 5.463], [6.231, 8.582, 3.494], [6.299, 2.567, 6.32], [7.956, 8.773, 0.507], [4.709, 6.373, 3.915], [1.72, 3.7, 9.665], [9.278, 5.287, 7.218], [0.812, 0.993, 7.815], [7.96, 7.701, 5.286], [5.19, 6.21, 9.483], [1.397, 7.81, 3.619], [6.733, 1.95, 3.858], [2.836, 1.276, 9.601], [3.237, 7.367, 1.32], [4.518, 3.963, 2.636], [6.296, 8.394, 8.451], [6.749, 4.498, 4.746], [9.187, 3.121, 8.706], [3.548, 2.649, 7.446], [0.056, 6.546, 1.923], [8.827, 8.953, 3.08], [4.917, 9.334, 0.762], [2.194, 5.298, 2.939], [3.564, 8.837, 4.563], [6.84, 4.518, 1.304], [7.709, 6.481, 2.81], [1.398, 8.063, 6.231], [1.339, 0.189, 4.729], [8.802, 5.682, 9.827], [2.313, 9.808, 1.93], [0.205, 5.756, 4.622], [9.427, 3.901, 2.119], [4.53, 3.451, 9.912], [1.815, 2.664, 2.452], [6.057, 9.502, 6.08], [5.108, 6.653, 6.87], [3.646, 8.22, 8.613], [9.149, 8.123, 7.728], [5.454, 1.337, 8.832], [8.801, 2.838, 5.46], [0.034, 1.575, 0.866], [7.754, 0.445, 8.374], [8.838, 0.274, 5.863], [1.361, 2.762, 5.696], [6.914, 1.211, 1.22]], "Si": [[2.995, 2.803, 5.902], [5.02, 7.352, 8.351], [1.972, 8.73, 4.883], [4.057, 2.145, 8.951], [0.932, 6.256, 3.268], [0.218, 2.536, 2.229], [7.718, 7.914, 3.64], [7.243, 2.993, 5.045], [8.635, 4.663, 8.554]], "Ta": [[0.84, 2.139, 9.288], [6.588, 9.847, 9.976], [2.969, 8.857, 0.362], [7.747, 9.242, 6.889]]}}, "run_times": ["a learned potential's quench at 7 K/ps in LAMMPS, 4 melts to a run, 4 runs (401 to 402 atoms): 3,930 to 5,103 s each on 4 vCPUs (AMD EPYC).", "a learned potential's quench of 6 small cells in LAMMPS (81 atoms): 215 s on 4 vCPUs (AMD EPYC).", "r²SCAN relaxation, 6 runs (78 to 81 atoms): 39 to 96 s each on 16 vCPUs (AMD EPYC, Intel Xeon).", "r²SCAN single point, 6 runs (78 to 81 atoms): 6 to 15 s each on 16 vCPUs (AMD EPYC, Intel Xeon).", "HSE06 single point, 6 runs (78 to 81 atoms): 14 to 26 s each on 16 vCPUs (AMD EPYC, Intel Xeon)."]}